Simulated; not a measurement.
{"series": "Adsorption of the compounds MCl5 on bare Cu₂O(111)", "what_changes": "the central atom M", "about": "These values are gathered from the members' own records, and the series may have further members that aren't given here. A pair of members is compared in the methods that have both. The methods disagree on it if two put it in opposite orders, each by more than any stated margin, and it's otherwise too close to tell if one is within that margin. Signs are counted likewise. A percentage is null where the mean size is within the margin. Agreement between methods doesn't show that they're right.", "quantities": [{"quantity": "adsorption energy, in eV", "methods_and_checks": ["Plane-wave PAW DFT, with one adsorbate in a periodic slab's cell. A learned potential proposed the poses, r²SCAN+rVV10 relaxed the best, and the other functionals took its lowest structure, which they relaxed again on metals and left as it was elsewhere, so another form may be lower in them. Each value is for the lowest structure found in which the adsorbate stays whole, counted from the clean slab and the free adsorbate, and is negative for binding. A member that reacted in every start, or in effect in its lowest structure, is missing. Reactions weren't searched for and no barrier was calculated, so a member with no remark on a lower product may be only metastable too. Members can also differ in their cell, as each one's coverage shows, and unlike surfaces in their slab's thickness and in how fully they're ended."], "members": [{"member": "MoCl5", "note": "0.8 per nm²; Cl bonded to the surface's Cu at 2.13 Å, with 1 Mo–Cl bond much stretched; counted from a metastable form of the clean slab; the search also met a lower product of a reaction, at -5.21 eV in r²SCAN+rVV10; its class is unchecked against measurements; its own record has a doubt", "r²SCAN+rVV10": -4.77, "rev-vdW-DF2": -3.92, "RPBE-D3": -4.28, "HSE06-D3": -4.94}, {"member": "TaCl5", "note": "0.8 per nm²; Ta bonded to the surface's O at 1.92 Å; counted from a metastable form of the clean slab; its class is unchecked against measurements; its own record has a doubt", "r²SCAN+rVV10": -3.5, "rev-vdW-DF2": -3.01, "RPBE-D3": -3.0, "HSE06-D3": -3.93, "ωB97M-V": -3.67}, {"member": "WCl5", "note": "0.8 per nm²; W bonded to the surface's O at 1.96 Å, with 1 W–Cl bond much stretched; counted from a metastable form of the clean slab; its class is unchecked against measurements; its own record has a doubt. ", "r²SCAN+rVV10": -4.1, "rev-vdW-DF2": -3.48, "RPBE-D3": -3.46, "HSE06-D3": -4.21}], "agreement": {"margin": 0.05, "all methods": {"on_each_member's_sign": {"agree": 3, "disagree": 0}, "on_each_pair's_order": {"agree": 3, "disagree": 0}}, "rev-vdW-DF2 against r²SCAN+rVV10": {"on_each_member's_sign": {"agree": 3, "disagree": 0}, "on_each_pair's_order": {"agree": 3, "disagree": 0}, "mean_difference": 0.653, "mean_absolute_difference_as_percent_of_the_mean_size": 15.8, "mean_absolute_difference_in_changes_between_members_as_percent_of_their_mean_size": 28.3}, "RPBE-D3 against r²SCAN+rVV10": {"on_each_member's_sign": {"agree": 3, "disagree": 0}, "on_each_pair's_order": {"agree": 3, "disagree": 0}, "mean_difference": 0.543, "mean_absolute_difference_as_percent_of_the_mean_size": 13.2, "mean_absolute_difference_in_changes_between_members_as_percent_of_their_mean_size": 11.8}, "HSE06-D3 against r²SCAN+rVV10": {"on_each_member's_sign": {"agree": 3, "disagree": 0}, "on_each_pair's_order": {"agree": 3, "disagree": 0}, "mean_difference": -0.237, "mean_absolute_difference_as_percent_of_the_mean_size": 5.7, "mean_absolute_difference_in_changes_between_members_as_percent_of_their_mean_size": 25.2}}}]}